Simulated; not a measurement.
{"series": "The size of vanadium on a site of Si in crystals with a gap, at the charge 0", "what_changes": "the host", "about": "These values are gathered from the members' own records, and the series may have further members that aren't given here. A pair of members is compared in the methods that have both. The methods disagree on it if two put it in opposite orders, each by more than any stated margin, and it's otherwise too close to tell if one is within that margin. Signs are counted likewise. A percentage is null where the mean size is within the margin. Agreement between methods doesn't show that they're right.", "quantities": [{"quantity": "the relaxation volume, in Å³", "methods_and_checks": ["Plane-wave PAW DFT, from supercells' stresses, with each method on its own lattice. Against measurements, and as a share of their mean size, HSE06 missed the volumes of 12 dopants in Si, Ge, GaAs and diamond by 20% on average, the pressure shifts of 16 levels in Si, Ge, GaAs and InP by 19%, and the traceless dipoles of 6 defects in Si and diamond by 26%, with every clear sign right. Most of those levels' shifts are largely the band's own. No other host was checked, and so no oxide or nitride."], "members": [{"member": "3C-SiC", "HSE06": 3.7, "DD-r²SCAN": 3.8, "r²SCAN": 3.8}, {"member": "4H-SiC", "HSE06": 3.7, "DD-r²SCAN": 3.8, "r²SCAN": 3.8}, {"member": "orthorhombic Si2N2O", "HSE06": 6.6, "DD-r²SCAN": 6.4, "r²SCAN": 6.7}, {"member": "silicon", "HSE06": 6.0, "DD-r²SCAN": 5.7, "r²SCAN": 5.3}, {"member": "α-quartz", "note": "This volume may depend on the supercell."}, {"member": "β-Si3N4", "HSE06": 5.7, "DD-r²SCAN": 5.7, "r²SCAN": 5.9}]}]}